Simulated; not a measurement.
{"property": "nucleation of a metal on a surface: a small cluster, flat against heaped", "metal": "Zn", "atoms": 2, "substrate": "β-Si₃N₄(10-10) with 4.5 NH₂ and 4.5 NH per nm²", "series": ["Zn clusters on β-Si₃N₄(10-10) with 4.5 NH₂ and 4.5 NH per nm², by the number of atoms", "Clusters of 2 atoms on β-Si₃N₄(10-10) with 4.5 NH₂ and 4.5 NH per nm², by the metal", "Clusters of 2 Zn atoms, by the substrate"], "slab": "The slab was cut from the bulk crystal, with six planes of Si. Its lowest layers are held at the bulk's places, and their cut bonds are capped with H. Its top was annealed with the learned potential PET-MAD-S 1.6, and r²SCAN+rVV10 then chose among several forms. Its cell has 120 atoms.", "method": "Plane-wave PAW DFT, with a dipole correction, a 2×2 k-mesh and 0.03 eV of Gaussian smearing, from which the energies are extrapolated to none. r²SCAN+rVV10 (cutoff 510 eV) chose the structures. PBEsol (510 eV) and rev-vdW-DF2 (510 eV) relaxed those again wherever they give a value, with no wider search. All are on r²SCAN+rVV10's lattice. HSE06+D3(BJ) (510 eV) gives single points on r²SCAN+rVV10's structures. In the DFT code each final energy had a search for lower electronic states with collinear spins, which doesn't try every magnetic order. There is no spin–orbit, zero-point or thermal term, and no vibrations were calculated. The free atom is in each method's lowest state, which needn't be the real atom's.", "search": "The learned potentials PET-MAD-S v1.6.0 and PET-OMat-S v1.0.0 (with D3) and a third one relaxed 350 random, grown and altered starts, and any that split or came within 4.3 Å of its periodic image was dropped. r²SCAN+rVV10 at 450 eV on a 1×1 k-mesh shifted off Γ began to relax 14 of their low structures, and went on with 8, of which 4 had the full settings. A potential also chose some of the relaxations' steps, but every structure here ends on DFT's own forces (at most 0.06 eV/Å, or 0.08 in the other relaxed methods).", "definitions": "A cluster is heaped if an atom sits on top of others, or stands over 1.2 Å above one and clearly further from the slab, so an upright one counts. Any other is called flat, and can be tilted, puckered or even three-dimensional. Either may be a saddle. One under which a bond of the slab has parted counts apart, as reacted. Reactions, alloying and defects weren't searched for. But for their difference, the energies are of the lower of flat and heaped, and a positive binding is a gain.", "known_errors": "This method missed our own marks against measurements. In r²SCAN+rVV10, dimers' binding on metals had a median error of 47% (0.09 eV; always guessing the measured median gives 34%), too strong in 6 of 14, with the right sign in 10 of 11 changes over 0.1 eV. Lone atoms' binding, nearly all on metals, had a median error of 26% (0.53 eV; always guessing the measured median gives 15%), too strong in 21 of 26, with the right sign in 48 of 62 changes over 0.1 eV. Whether the flat cluster of six is the lower gave the observed wetting in 50 of 59 pairs, and wrongly said 'wets' in 9 and 'does not wet' in 0, while guessing that metals alone are wetted gets 50. No nitride, silica or passivated face was among these. A search of twice the effort from another seed, on 25 random pairs of this sort, ended over 0.1 eV lower for 8 of 129 structures and as much higher for 1 (by at most 1.2 eV, or 11% of that one's binding against free atoms). It found 6 forms that the first hadn't, and missed 3. With a denser mesh (and a metal one layer thicker) or a wider sheet, the binding per atom of 12 clusters of four against free atoms moved by at most 0.09 eV (2%). Heaped less flat moved by at most 0.11 eV (10% of its mean size), but for one case whose new search missed the lowest heap, by 2.0 eV.", "energies_eV": {"heaped less flat, for the whole cluster (positive if flat is lower)": {"r²SCAN+rVV10": 0.16, "PBEsol": 0.09, "rev-vdW-DF2": 0.14, "HSE06+D3(BJ)": 0.27}, "binding per atom, against lone adatoms": {"r²SCAN+rVV10": 0.07, "PBEsol": 0.09, "rev-vdW-DF2": 0.03, "HSE06+D3(BJ)": 0.06}, "binding of the last atom, against a lone adatom": {"r²SCAN+rVV10": 0.14, "PBEsol": 0.18, "rev-vdW-DF2": 0.06, "HSE06+D3(BJ)": 0.11}, "energy per atom over the bulk metal": {"r²SCAN+rVV10": 1.38, "PBEsol": 1.38, "rev-vdW-DF2": 0.88}, "binding per atom, against free atoms": {"r²SCAN+rVV10": 0.31, "PBEsol": 0.2, "rev-vdW-DF2": 0.22, "HSE06+D3(BJ)": 0.46}}, "agreement_on_the_sign": {"heaped less flat, for the whole cluster (positive if flat is lower)": "all 4 methods agree", "binding per atom, against lone adatoms": "too close to tell, as a value is within 0.04 eV of zero"}, "structures_in_r²SCAN+rVV10": {"surface_cell_ang": [[11.56, 0.0], [-1.57, 11.45]], "flat": {"shape": "a line", "raised_atoms": 0, "distances_between_neighbours_ang": [2.82], "each_atom's_nearest_in_the_slab_ang": ["H 2.86, H 2.93, H 2.97, H 2.97, N 2.99", "H 2.66, H 2.79, N 3.04"], "heights_over_the_clean_slab's_highest_atom_but_H_ang": [0.84, 0.67], "largest_move_of_a_slab_atom_but_H_ang": 0.03, "bader_charge_e": 0.04, "atoms'_Hirshfeld_moments_muB": [0.0, 0.0], "moment_of_the_cell_muB": 0.0, "highest_filled_and_lowest_empty_level_on_the_mesh_from_the_vacuum_eV": [-4.68, -1.77], "binding_within_the_cluster_lifted_off_and_frozen_eV": 0.07, "binding_of_that_frozen_cluster_to_the_slab_eV": 0.55, "distance_to_its_periodic_image_ang": 9.2, "atoms_from_its_middle_ang": ["Zn 1.24 -0.66 0.08", "Zn -1.24 0.66 -0.08"], "nearest_slab_atoms_ang": ["H -2.79 1.48 -2.09", "H -0.28 -0.68 -2.34", "H 2.00 2.13 -0.36", "H 1.76 -2.48 -2.21", "H 4.13 -0.12 -0.35", "N 2.85 1.72 -0.74", "N -0.81 -0.11 -2.99", "H -3.60 -1.60 -0.23", "H -0.24 3.81 -0.38", "N 1.36 -2.00 -3.00"]}, "heaped": {"shape": "a line", "raised_atoms": 1, "distances_between_neighbours_ang": [2.81], "each_atom's_nearest_in_the_slab_ang": ["H 2.82, H 2.91, H 2.98, N 3.00, H 3.07", "H 2.93, H 3.20, H 3.29, N 3.29"], "heights_over_the_clean_slab's_highest_atom_but_H_ang": [0.88, 2.98], "largest_move_of_a_slab_atom_but_H_ang": 0.05, "bader_charge_e": 0.02, "atoms'_Hirshfeld_moments_muB": [0.0, 0.0], "moment_of_the_cell_muB": 0.0, "highest_filled_and_lowest_empty_level_on_the_mesh_from_the_vacuum_eV": [-4.97, -1.78], "binding_within_the_cluster_lifted_off_and_frozen_eV": 0.07, "binding_of_that_frozen_cluster_to_the_slab_eV": 0.39, "distance_to_its_periodic_image_ang": 10.2, "atoms_from_its_middle_ang": ["Zn -0.83 -0.44 -1.05", "Zn 0.83 0.44 1.05"], "nearest_slab_atoms_ang": ["H -2.50 -0.37 -3.31", "H 0.04 2.29 -1.56", "H 2.16 0.07 -1.54", "H -0.30 -2.29 -3.33", "N 0.90 1.86 -1.92", "H 1.69 2.27 -1.44"]}}, "states_in_HSE06+D3(BJ)": {"flat": {"moment_of_the_cell_muB": 0.0, "highest_filled_and_lowest_empty_level_on_the_mesh_from_the_vacuum_eV": [-4.72, -1.5]}, "heaped": {"moment_of_the_cell_muB": 0.0, "highest_filled_and_lowest_empty_level_on_the_mesh_from_the_vacuum_eV": [-5.05, -1.57]}, "clean slab": {"band_edges_from_the_vacuum_on_a_2x2_mesh_through_Gamma_eV": [-5.44, -0.76]}, "D3's_part_of_heaped_less_flat_which_can_jump_with_coordination_eV": 0.3}, "lone_adatom": {"binding_against_the_free_atom_eV": {"r²SCAN+rVV10": 0.24, "PBEsol": 0.11, "rev-vdW-DF2": 0.2, "HSE06+D3(BJ)": 0.4}, "in_r²SCAN+rVV10": {"each_atom's_nearest_in_the_slab_ang": ["H 2.80, H 2.92, H 2.98, N 3.04, H 3.08"], "heights_over_the_clean_slab's_highest_atom_but_H_ang": [0.86], "largest_move_of_a_slab_atom_but_H_ang": 0.04, "bader_charge_e": 0.02, "atoms'_Hirshfeld_moments_muB": [0.0], "moment_of_the_cell_muB": 0.0, "highest_filled_and_lowest_empty_level_on_the_mesh_from_the_vacuum_eV": [-4.94, -1.11]}}, "free_atom's_unpaired_electrons": {"r²SCAN+rVV10": 0.0, "PBEsol": 0.0, "rev-vdW-DF2": 0.0, "HSE06+D3(BJ)": 0.0}, "bulk_metal_cohesive_energy_eV": {"r²SCAN+rVV10": 1.69, "PBEsol": 1.58, "rev-vdW-DF2": 1.1}, "clean_slab_in_r²SCAN+rVV10": {"band_edges_from_the_vacuum_on_a_2x2_mesh_through_Gamma_eV": [-4.8, -0.71]}, "run_times": ["relaxations with a learned potential, and not DFT, 4 runs (121 to 122 atoms): 1 to 12 s each on one shared H100.", "search for a cluster's structures on the learned potential PET-MAD-S v1.6.0, 2 runs (121 to 122 atoms): 234 to 663 s each on 8 vCPUs (AMD EPYC, Intel Xeon).", "search for a cluster's structures on the learned potential PET-OMat-S v1.0.0, 2 runs (121 to 122 atoms): 471 to 911 s each on 8 vCPUs (AMD EPYC, Intel Xeon).", "r²SCAN+rVV10 points of a first look at a cluster (first steps chosen on PET-MAD-S v1.6.0, corrected to them), in the DFT code, 6 runs (121 to 122 atoms): 18 to 23 s each on one H100.", "r²SCAN+rVV10 points of a first look at a cluster (first steps chosen on PET-OMat-S v1.0.0, corrected to them), in the DFT code, 13 runs (121 to 122 atoms): 17 to 22 s each on one H100.", "r²SCAN+rVV10 points that relax a cluster (first steps chosen on PET-MAD-S v1.6.0, corrected to them), in the DFT code, 4 runs (122 atoms): 14 to 27 s each on one H100.", "r²SCAN+rVV10 points that relax a cluster (first steps chosen on PET-OMat-S v1.0.0, corrected to them), in the DFT code, 6 runs (121 to 122 atoms): 18 to 36 s each on one H100.", "r²SCAN+rVV10 points that relax a cluster, with the search for lower states (first steps chosen on PET-MAD-S v1.6.0, corrected to them), in the DFT code, 3 runs (121 to 122 atoms): 24 to 40 s each on one H100.", "r²SCAN+rVV10 points that relax a cluster, with the search for lower states (first steps chosen on PET-OMat-S v1.0.0, corrected to them), in the DFT code, 2 runs (122 atoms): 23 to 31 s each on one H100.", "PBEsol points that relax a cluster, with the search for lower states (first steps chosen on PET-MAD-S v1.6.0, corrected to them), in the DFT code, 3 runs (121 to 122 atoms): 27 to 36 s each on one H100.", "rev-vdW-DF2 points that relax a cluster, with the search for lower states (first steps chosen on PET-MAD-S v1.6.0, corrected to them), in the DFT code, 3 runs (121 to 122 atoms): 27 to 32 s each on one H100.", "HSE06+D3(BJ) single point of a cluster on its slab, with the search for lower states, in the DFT code, 3 runs (121 to 122 atoms): 36 to 37 s each on one H100.", "r²SCAN+rVV10 single points of a cluster lifted off its slab, with the search for lower states, in the DFT code, 2 runs (2 atoms): 9 s each on one H100.", "r²SCAN+rVV10 relaxation of a clean slab (120 atoms): 208 s on 16 vCPUs (Intel Xeon).", "test of whether clusters break a slab's bonds, on the learned potential PET-MAD-S v1.6.0 (124 atoms): 351 s on 4 vCPUs (AMD EPYC).", "test of whether clusters break a slab's bonds, on the learned potential PET-OMat-S v1.0.0 (124 atoms): 268 s on 4 vCPUs (AMD EPYC).", "drawing of a cluster's random starts, 14 runs (121 to 126 atoms): 3 to 4 s each on 4 vCPUs (AMD EPYC).", "r²SCAN+rVV10 points of a first look at a cluster, in the DFT code (121 atoms): 10 s on one H100.", "r²SCAN+rVV10 points that relax a cluster, in the DFT code (121 atoms): 12 s on one H100.", "r²SCAN+rVV10 points that relax a cluster, with the search for lower states, in the DFT code (121 atoms): 17 s on one H100.", "PBEsol relaxation of a clean slab, 2 runs (120 atoms): 81 to 234 s each on 16 vCPUs (Intel Xeon).", "rev-vdW-DF2 relaxation of a clean slab, 2 runs (120 atoms): 147 to 148 s each on 16 vCPUs (AMD EPYC, Intel Xeon).", "r²SCAN+rVV10 single point of a clean slab, with the search for lower states, in the DFT code (120 atoms): 169 s on 16 vCPUs (Intel Xeon).", "r²SCAN+rVV10 states of a free atom in the DFT code (1 atoms): 29 s on 8 vCPUs (AMD EPYC).", "r²SCAN+rVV10 relaxation of a bulk metal in the DFT code (2 atoms): 12 s on 8 vCPUs (AMD EPYC).", "r²SCAN+rVV10 single point of a clean slab, for its band edges, in the DFT code (120 atoms): 8 s on one H200.", "PBEsol single point of a clean slab, with the search for lower states, in the DFT code (120 atoms): 57 s on 16 vCPUs (AMD EPYC).", "PBEsol states of a free atom in the DFT code (1 atoms): 13 s on 8 vCPUs (AMD EPYC).", "PBEsol relaxation of a bulk metal in the DFT code (2 atoms): 9 s on 8 vCPUs (AMD EPYC).", "rev-vdW-DF2 single point of a clean slab, with the search for lower states, in the DFT code (120 atoms): 72 s on 16 vCPUs (AMD EPYC).", "rev-vdW-DF2 states of a free atom in the DFT code (1 atoms): 20 s on 8 vCPUs (AMD EPYC).", "rev-vdW-DF2 relaxation of a bulk metal in the DFT code (2 atoms): 12 s on 8 vCPUs (AMD EPYC).", "HSE06+D3(BJ) single point of a clean slab, with the search for lower states, in the DFT code (120 atoms): 41 s on one H200.", "HSE06+D3(BJ) states of a free atom in the DFT code (1 atoms): 50 s on 8 vCPUs (AMD EPYC).", "HSE06+D3(BJ) single point of a clean slab, for its band edges, in the DFT code (120 atoms): 10 s on one H200."]}